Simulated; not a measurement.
{"material": "F-43m InP(110) on C222₁ Y₃TaO₇(100)", "family": "junctions of semiconductors and insulators", "design": {"substrate": "Y3TaO7", "film": "InP", "fit": 1}, "method": "One abrupt interface between two stoichiometric slabs in vacuum, at 0 K, with the film strained to the substrate. Indices are on the axes of each space group's standard setting. Each crystal was relaxed beforehand in r²SCAN+rVV10 in VASP. The learned potential PET-MAD ranked its faces and endings, and with D3 chose the arrangement, and but for magnetic metals and some other magnets set the film's thinning and inner displacements and each slab's far face, which DFT holds as they are. r²SCAN+rVV10 in our DFT code (PAW, 480 eV, dipole correction) relaxed up to 6 Å on each side of the interface, and the same atoms of each slab alone, for up to three pairs of endings. The values are those of the pair with the highest work of separation less the cost of its two cuts, which is the potential's less what the bare slabs gain in DFT. Band edges are those of the unstrained bulk crystals in HSE06, plus any spin–orbit shift from r²SCAN in VASP, lined up by the atoms' potentials in each slab's middle, and followed to the interface along any field there.", "check_against_measurements": {"summary": "The valence offsets were compared with published measurements on 103 pairs, whatever face was measured, and the conduction offsets on 40, many of them derived from measured gaps. They were 0.91 and 0.93 eV off (root mean square). Half of the valence offsets were within 0.38 eV, but 19 missed by over 1 eV, and the worst by 3.9 eV. Sorted afterwards, those with a face that is said to be made neutral by a partly filled plane, or with a warning of a field, did no better than predicting no change, and those with a gap of over 6 eV were about 1.2 eV off. The work and the dipole are unchecked. About a fifth of the library was added after this comparison: most of its magnets, ordered alloys and semimetals, every crystal of over 24 atoms, and those with Pr, Nd or a noble gas.", "properties": {"valence offset": {"bar": "missed, with a mean error in a change of 0.92 eV, against a bar of 0.35 and 1.76 for predicting no change", "least_change_taken_as_resolved": "0.95 eV"}, "conduction offset": {"bar": "missed, with a mean error in a change of 0.70 eV, against a bar of 0.35 and 1.42 for predicting no change", "least_change_taken_as_resolved": "0.95 eV"}}}, "known_limit": "Our DFT code often warns that a k-mesh, which is shifted off Γ, lacks the crystal's symmetry. For 107 bulk crystals with that warning, the HSE06 gaps were within 0.1 eV of VASP's. Its effect on the slabs is untested.", "warnings": ["Nothing tests how far the two crystals would react in time, or whether this interface could be grown. Other faces, endings or oxygen contents can give very different values."], "caution": "Some of these results are doubtful; see the notes after them.", "substrate": {"formula": "Y3TaO7", "space_group": "C222_1", "lattice_lengths_A": [7.451, 10.467, 7.424], "face": "(100)", "cells_in_the_ending": 1, "outer_planes_before_relaxing": "YO, YO at 0.6 Å, O₂ at 0.8 Å, YTa₂O₆ at 2.2 Å (the cut goes through a plane of Y₂O₄, and leaves it partly filled, with YO)", "on_the_relaxed_bare_face": "each element's outermost atom lies at a depth of 0.0 Å for O, 0.2 Å for Y and 1.9 Å for Ta", "hse06_gap_eV": 5.07, "r2scan_rvv10_gap_without_spin_orbit_coupling_eV": 4.06, "spin_orbit_coupling_included": true, "bare_ionisation_energy_eV": 5.73, "bare_electron_affinity_eV": 0.66}, "film": {"formula": "InP", "space_group": "F-43m", "lattice_lengths_A": [5.886, 5.886, 5.886], "face": "(110)", "cells_in_the_ending": 1, "outer_planes_before_relaxing": "InP, InP at 2.1 Å", "on_the_relaxed_bare_face": "each element's outermost atom lies at a depth of 0.0 Å for P and 0.6 Å for In", "note": "The lattice lengths are the unstrained crystal's, and the bare levels the strained film's.", "hse06_gap_eV": 1.38, "r2scan_rvv10_gap_without_spin_orbit_coupling_eV": 1.06, "spin_orbit_coupling_included": true, "bare_ionisation_energy_eV": 5.68, "bare_electron_affinity_eV": 4.3}, "fit": "3 cells of InP(110) on 1 of Y₃TaO₇(100), with [1-1-2] along [001], in 77.7 Å² and 176 atoms; the film is strained by +3.0% and +2.7% in the plane and −1.8% along its normal", "values": {"valence_offset_eV": 1.99, "conduction_offset_eV": -1.69, "work_of_separation_J_per_m2": 0.94, "shortest_distance_across_A": 2.19, "interface_dipole_eV": 1.95, "alignment": "straddling (type I), with the lower conduction edge in InP and the higher valence edge in InP"}, "standard_errors": {}, "definitions": {"valence_offset_eV": "The film's valence edge less the substrate's.", "conduction_offset_eV": "The film's conduction edge less the substrate's.", "work_of_separation_J_per_m2": "The energy to part the interface into two relaxed slabs, with the film still strained.", "shortest_distance_across_A": "The shortest distance between an atom of the substrate and one of the film.", "interface_dipole_eV": "How far joining raises the film's levels against the substrate's, from where a common vacuum level puts them."}, "search": ["the learned potential PET-MAD, with D3's dispersion, relaxed 64 placings of 2 pairs of endings, and has a work of separation of 0.96 J/m² for this one", "Y₃TaO₇ ends, before relaxing and in one cell of its face, in YO, YO at 0.6 Å, O₂ at 0.8 Å, YTa₂O₆ at 2.2 Å (the cut goes through a plane of Y₂O₄, and leaves it partly filled, with YO)", "InP ends, before relaxing and in one cell of its face, in InP, InP at 2.1 Å"], "other_endings": ["in the same DFT with Y₃TaO₇ ending in Y₂, O₄ at 0.5 Å, YTa₂O₆ at 2.0 Å, Y at 2.2 Å (the cut goes through a plane of Y₄O₂, and leaves it partly filled, with Y₂), which ranks 0.34 J/m² behind: valence offset +1.75 eV, conduction offset −1.93 eV, dipole +1.81 eV and work of separation 0.70 J/m², with a bare ionisation energy of 5.62 eV for Y₃TaO₇ and In–O nearest across (its joined cell's furthest atom, of O, moved 1.29 Å; less sure, for a rearranged joined cell and a rearranged bare slab)"], "bonding": "shortest distance across 2.19 Å (In–O, the film's atom first); contacts within 1.17 times their covalent radii and 0.7 Å of both atoms' shortest: In–O 2.6 per nm² at 2.19–2.20 Å, P–Y 3.9 per nm² at 2.81–3.18 Å", "structure": {"cell_A": [[7.424, 0.0, 0.0], [0.0, 10.467, 0.0], [0.0, 0.0, 56.0]], "symbols": "O Y Y O O O Y Ta O O O O O O Ta Y O O O O Y Y Y Y O O O O Y Ta O O O O O O Ta Y O O O O Y Y Y Y O O O O Y Ta O O O O O O Ta Y O O O O Y Y Y Y O O O O Y Ta O O O O O O Ta Y O O O O Y Y Y Y O O O O Y Ta O O O O O O Ta Y O O O Y Y O In P In P In P In P In P In P In P In P In P In P In P In P In P In P In P In P In P In P In P In P In P In P In P In P In P In P In P In P In P In P In P In P In P", "substrate_atoms": 110, "positions_from_the_learned_potential_A": [[3.77, 9.03, 7.43], [2.03, 7.79, 7.67], [5.39, 7.5, 7.78], [0.13, 6.5, 7.85], [3.51, 6.34, 7.92], [4.54, 3.68, 8.43], [3.72, 10.34, 9.35], [3.82, 4.97, 9.37], [1.89, 1.14, 9.44], [5.85, 8.8, 9.3], [1.84, 4.64, 9.33], [5.58, 5.99, 9.49], [1.73, 8.83, 9.44], [5.5, 1.01, 9.73], [0.07, 5.37, 9.53], [7.42, 10.43, 9.85], [7.05, 3.77, 10.41], [0.27, 6.44, 11.01], [3.79, 3.91, 11.04], [3.56, 6.52, 11.01], [1.8, 2.71, 10.96], [5.55, 7.63, 11.22], [5.46, 2.42, 11.36], [1.97, 7.98, 11.49], [0.2, 1.31, 11.69], [7.22, 9.14, 11.71], [3.35, 1.37, 11.9], [3.98, 9.22, 11.63], [3.68, 5.2, 12.96], [3.71, 0.0, 13.18], [1.86, 6.69, 13.18], [5.57, 3.78, 13.18], [1.86, 9.76, 13.18], [5.57, 0.7, 13.18], [1.86, 3.88, 13.18], [5.57, 6.58, 13.18], [0.0, 0.0, 13.19], [0.0, 5.23, 13.38], [7.12, 9.13, 14.56], [0.31, 1.34, 14.56], [3.9, 9.18, 14.71], [3.52, 1.29, 14.71], [1.8, 8.03, 14.92], [5.62, 2.43, 14.92], [5.51, 7.67, 15.18], [1.91, 2.8, 15.18], [0.19, 6.52, 15.39], [7.24, 3.95, 15.39], [3.4, 6.57, 15.54], [4.02, 3.9, 15.54], [3.71, 0.0, 16.72], [3.71, 5.23, 16.9], [1.86, 1.45, 16.91], [5.57, 9.01, 16.91], [1.86, 4.53, 16.91], [5.57, 5.94, 16.91], [1.86, 9.12, 16.91], [5.57, 1.35, 16.91], [0.0, 5.23, 16.92], [0.0, 0.0, 17.1], [7.12, 3.9, 18.28], [0.31, 6.57, 18.28], [3.9, 3.95, 18.43], [3.52, 6.52, 18.43], [1.8, 2.8, 18.64], [5.62, 7.67, 18.64], [5.51, 2.43, 18.9], [1.91, 8.03, 18.9], [0.19, 1.29, 19.11], [7.24, 9.18, 19.11], [3.4, 1.34, 19.26], [4.02, 9.13, 19.26], [3.71, 5.23, 20.44], [3.71, 10.46, 20.61], [1.84, 6.63, 20.59], [5.5, 3.77, 20.71], [1.85, 9.71, 20.63], [5.58, 0.66, 20.64], [1.91, 3.83, 20.74], [5.59, 6.58, 20.62], [0.02, 0.02, 20.64], [0.02, 5.18, 20.88], [7.18, 9.2, 22.15], [0.35, 1.35, 21.97], [3.94, 9.14, 22.11], [3.53, 1.3, 22.13], [1.78, 7.95, 22.3], [5.64, 2.39, 22.45], [5.59, 7.63, 22.61], [1.92, 2.73, 22.88], [0.15, 6.46, 22.79], [7.27, 3.88, 22.89], [3.46, 6.39, 22.8], [4.11, 3.69, 23.54], [3.76, 10.44, 24.02], [3.66, 5.32, 24.31], [1.86, 1.15, 24.37], [5.44, 8.86, 24.47], [1.85, 4.64, 24.43], [5.54, 6.03, 24.38], [2.04, 8.88, 24.27], [5.67, 1.08, 24.16], [7.32, 5.06, 24.45], [0.04, 10.39, 24.32], [6.64, 3.86, 25.67], [0.32, 6.55, 25.65], [3.51, 6.32, 26.01], [5.88, 7.69, 26.12], [1.89, 7.88, 26.08], [0.13, 9.26, 26.45], [3.96, 6.86, 47.93], [6.18, 5.81, 48.57], [7.34, 6.63, 46.42], [2.34, 5.73, 46.35], [3.63, 6.63, 44.28], [6.08, 5.74, 44.34], [7.32, 6.62, 42.27], [2.34, 5.73, 42.27], [3.61, 6.62, 40.23], [6.05, 5.73, 40.23], [7.32, 6.62, 38.19], [2.34, 5.73, 38.19], [3.61, 6.62, 36.14], [6.05, 5.73, 36.14], [7.32, 6.62, 34.1], [2.34, 5.73, 34.1], [3.62, 6.64, 32.1], [6.02, 5.68, 32.15], [7.31, 6.68, 30.2], [2.23, 5.61, 30.16], [3.75, 6.61, 28.5], [6.06, 5.81, 28.24], [1.48, 10.35, 47.93], [3.7, 9.3, 48.57], [4.87, 10.12, 46.42], [7.29, 9.22, 46.35], [1.15, 10.12, 44.28], [3.6, 9.23, 44.34], [4.85, 10.11, 42.27], [7.29, 9.22, 42.27], [1.14, 10.11, 40.23], [3.58, 9.22, 40.23], [4.85, 10.11, 38.19], [7.29, 9.22, 38.19], [1.14, 10.11, 36.14], [3.58, 9.22, 36.14], [4.85, 10.11, 34.1], [7.29, 9.22, 34.1], [1.15, 10.14, 32.09], [3.59, 9.24, 32.02], [4.84, 10.18, 29.95], [7.27, 9.24, 30.08], [1.06, 10.32, 28.13], [3.62, 9.15, 27.88], [6.43, 3.37, 47.93], [1.23, 2.32, 48.57], [2.39, 3.15, 46.42], [4.82, 2.24, 46.35], [6.1, 3.14, 44.28], [1.13, 2.25, 44.34], [2.37, 3.13, 42.27], [4.81, 2.24, 42.27], [6.09, 3.13, 40.23], [1.1, 2.24, 40.23], [2.37, 3.13, 38.19], [4.81, 2.24, 38.19], [6.09, 3.13, 36.14], [1.1, 2.24, 36.14], [2.37, 3.13, 34.1], [4.81, 2.24, 34.1], [6.07, 3.07, 31.96], [1.13, 2.25, 32.04], [2.42, 3.0, 29.92], [4.92, 2.28, 29.75], [6.57, 3.37, 27.8], [1.42, 2.29, 27.7]], "relaxed_positions_A": [[3.77, 9.03, 7.43], [2.03, 7.79, 7.67], [5.39, 7.5, 7.78], [0.13, 6.5, 7.85], [3.51, 6.34, 7.92], [4.54, 3.68, 8.43], [3.72, 10.34, 9.35], [3.82, 4.97, 9.37], [1.89, 1.14, 9.44], [5.85, 8.8, 9.3], [1.84, 4.64, 9.33], [5.58, 5.99, 9.49], [1.73, 8.83, 9.44], [5.5, 1.01, 9.73], [0.07, 5.37, 9.53], [7.42, 10.43, 9.85], [7.05, 3.77, 10.41], [0.27, 6.44, 11.01], [3.79, 3.91, 11.04], [3.56, 6.52, 11.01], [1.8, 2.71, 10.96], [5.55, 7.63, 11.22], [5.46, 2.42, 11.36], [1.97, 7.98, 11.49], [0.2, 1.31, 11.69], [7.22, 9.14, 11.71], [3.35, 1.37, 11.9], [3.98, 9.22, 11.63], [3.68, 5.2, 12.96], [3.71, 0.0, 13.18], [1.86, 6.69, 13.18], [5.57, 3.78, 13.18], [1.86, 9.76, 13.18], [5.57, 0.7, 13.18], [1.86, 3.88, 13.18], [5.57, 6.58, 13.18], [0.0, 0.0, 13.19], [0.0, 5.23, 13.38], [7.12, 9.13, 14.56], [0.31, 1.34, 14.56], [3.9, 9.18, 14.71], [3.52, 1.29, 14.71], [1.8, 8.03, 14.92], [5.62, 2.43, 14.92], [5.51, 7.67, 15.18], [1.91, 2.8, 15.18], [0.19, 6.52, 15.39], [7.24, 3.95, 15.39], [3.4, 6.57, 15.54], [4.02, 3.9, 15.54], [3.71, 0.0, 16.72], [3.71, 5.23, 16.9], [1.86, 1.45, 16.91], [5.57, 9.01, 16.91], [1.86, 4.53, 16.91], [5.57, 5.94, 16.91], [1.86, 9.12, 16.91], [5.57, 1.35, 16.91], [0.0, 5.23, 16.92], [0.0, 0.0, 17.1], [7.12, 3.9, 18.28], [0.31, 6.57, 18.28], [3.9, 3.95, 18.43], [3.52, 6.52, 18.43], [1.8, 2.8, 18.64], [5.62, 7.67, 18.64], [5.51, 2.43, 18.9], [1.91, 8.03, 18.9], [0.19, 1.29, 19.11], [7.24, 9.18, 19.11], [3.4, 1.34, 19.26], [4.02, 9.13, 19.26], [3.71, 5.23, 20.44], [3.71, 10.46, 20.62], [1.84, 6.64, 20.59], [5.5, 3.77, 20.7], [1.85, 9.73, 20.63], [5.58, 0.67, 20.64], [1.91, 3.83, 20.73], [5.59, 6.58, 20.62], [0.01, 0.02, 20.64], [0.02, 5.17, 20.89], [7.17, 9.19, 22.14], [0.35, 1.35, 21.97], [3.94, 9.13, 22.1], [3.52, 1.3, 22.13], [1.77, 7.95, 22.29], [5.64, 2.39, 22.45], [5.58, 7.62, 22.62], [1.92, 2.74, 22.89], [0.15, 6.46, 22.79], [7.27, 3.88, 22.87], [3.45, 6.39, 22.81], [4.1, 3.68, 23.53], [3.76, 10.45, 24.03], [3.67, 5.32, 24.31], [1.86, 1.15, 24.37], [5.44, 8.86, 24.46], [1.84, 4.64, 24.42], [5.53, 6.02, 24.37], [2.03, 8.88, 24.26], [5.67, 1.07, 24.14], [7.33, 5.07, 24.45], [0.05, 10.38, 24.31], [6.66, 3.87, 25.66], [0.31, 6.58, 25.62], [3.49, 6.31, 26.02], [5.88, 7.71, 26.14], [1.88, 7.9, 26.07], [0.14, 9.29, 26.43], [3.97, 6.84, 47.92], [6.19, 5.79, 48.56], [7.36, 6.62, 46.42], [2.36, 5.71, 46.34], [3.64, 6.61, 44.27], [6.09, 5.72, 44.33], [7.34, 6.6, 42.26], [2.35, 5.71, 42.26], [3.63, 6.6, 40.22], [6.07, 5.71, 40.22], [7.34, 6.6, 38.18], [2.35, 5.71, 38.18], [3.63, 6.6, 36.13], [6.07, 5.71, 36.13], [7.34, 6.6, 34.09], [2.35, 5.71, 34.09], [3.62, 6.61, 32.08], [6.03, 5.67, 32.13], [7.31, 6.66, 30.19], [2.23, 5.59, 30.14], [3.75, 6.56, 28.45], [6.08, 5.79, 28.21], [1.5, 10.33, 47.92], [3.72, 9.28, 48.56], [4.88, 10.1, 46.42], [7.3, 9.2, 46.34], [1.17, 10.1, 44.27], [3.62, 9.21, 44.33], [4.86, 10.09, 42.26], [7.3, 9.2, 42.26], [1.15, 10.09, 40.22], [3.59, 9.2, 40.22], [4.86, 10.09, 38.18], [7.3, 9.2, 38.18], [1.15, 10.09, 36.13], [3.59, 9.2, 36.13], [4.86, 10.09, 34.09], [7.3, 9.2, 34.09], [1.16, 10.13, 32.08], [3.6, 9.22, 32.01], [4.84, 10.16, 29.95], [7.28, 9.24, 30.07], [1.09, 10.32, 28.13], [3.63, 9.15, 27.88], [6.45, 3.35, 47.92], [1.24, 2.3, 48.56], [2.41, 3.13, 46.42], [4.83, 2.22, 46.34], [6.12, 3.12, 44.27], [1.14, 2.24, 44.33], [2.39, 3.11, 42.26], [4.83, 2.22, 42.26], [6.1, 3.11, 40.22], [1.12, 2.22, 40.22], [2.39, 3.11, 38.18], [4.83, 2.22, 38.18], [6.1, 3.11, 36.13], [1.12, 2.22, 36.13], [2.39, 3.11, 34.09], [4.83, 2.22, 34.09], [6.08, 3.06, 31.95], [1.15, 2.24, 32.02], [2.42, 2.98, 29.89], [4.94, 2.27, 29.74], [6.58, 3.35, 27.8], [1.45, 2.29, 27.64]], "largest_force_eV_per_A": 0.055}, "notes_on_the_results": {"warnings": ["Y₃TaO₇'s bare levels, and so the dipole, are those of its partly filled plane, and may be far from a real surface's. So may the line-up, where the crystals hardly bond."]}, "run_times": ["structure search with the learned potential PET-MAD and D3 (176 atoms): 896 s on 16 vCPUs (AMD EPYC).", "r²SCAN+rVV10 potentials and edges of a bulk crystal in our DFT code, 2 runs (2 to 22 atoms): 13 to 15 s each on 16 vCPUs (AMD EPYC, Intel Xeon).", "HSE06 band edges of a bulk crystal in our DFT code (22 atoms): 13 s on 60 vCPUs (AMD EPYC).", "HSE06 band edges of a bulk crystal in our DFT code (2 atoms): 19 s on 16 vCPUs (Intel Xeon).", "r²SCAN+rVV10 relaxation of a slab in our DFT code, 5 runs (66 to 176 atoms): 65 to 385 s each on 16 vCPUs (AMD EPYC).", "r²SCAN+rVV10 single point of a slab in our DFT code, 5 runs (66 to 176 atoms): 33 to 241 s each on 16 vCPUs (AMD EPYC)."]}